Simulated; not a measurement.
{"material": "Fm-3m CaF₂(110) on P-3m1 SrMg₂Sb₂(10-11)", "family": "junctions of semiconductors and insulators", "design": {"substrate": "SrMg2Sb2", "film": "CaF2", "fit": 1}, "method": "One abrupt interface between two stoichiometric slabs in vacuum, at 0 K, with the film strained to the substrate. Indices are on the axes of each space group's standard setting. Each crystal was relaxed beforehand in r²SCAN+rVV10 in VASP. The learned potential PET-MAD ranked its faces and endings, and with D3 chose the arrangement, and but for magnetic metals and some other magnets set the film's thinning and inner displacements and each slab's far face, which DFT holds as they are. r²SCAN+rVV10 in our DFT code (PAW, 480 eV, dipole correction) relaxed up to 6 Å on each side of the interface, and the same atoms of each slab alone, for up to three pairs of endings. The values are those of the pair with the highest work of separation less the cost of its two cuts, which is the potential's less what the bare slabs gain in DFT. Band edges are those of the unstrained bulk crystals in HSE06, plus any spin–orbit shift from r²SCAN in VASP, lined up by the atoms' potentials in each slab's middle, and followed to the interface along any field there.", "check_against_measurements": {"summary": "The valence offsets were compared with published measurements on 103 pairs, whatever face was measured, and the conduction offsets on 40, many of them derived from measured gaps. They were 0.91 and 0.93 eV off (root mean square). Half of the valence offsets were within 0.38 eV, but 19 missed by over 1 eV, and the worst by 3.9 eV. Sorted afterwards, those with a face that is said to be made neutral by a partly filled plane, or with a warning of a field, did no better than predicting no change, and those with a gap of over 6 eV were about 1.2 eV off. The work and the dipole are unchecked. About a fifth of the library was added after this comparison: most of its magnets, ordered alloys and semimetals, every crystal of over 24 atoms, and those with Pr, Nd or a noble gas.", "properties": {"valence offset": {"bar": "missed, with a mean error in a change of 0.92 eV, against a bar of 0.35 and 1.76 for predicting no change", "least_change_taken_as_resolved": "0.95 eV"}, "conduction offset": {"bar": "missed, with a mean error in a change of 0.70 eV, against a bar of 0.35 and 1.42 for predicting no change", "least_change_taken_as_resolved": "0.95 eV"}}}, "known_limit": "Our DFT code often warns that a k-mesh, which is shifted off Γ, lacks the crystal's symmetry. For 107 bulk crystals with that warning, the HSE06 gaps were within 0.1 eV of VASP's. Its effect on the slabs is untested.", "warnings": ["Nothing tests how far the two crystals would react in time, or whether this interface could be grown. Other faces, endings or oxygen contents can give very different values."], "substrate": {"formula": "SrMg2Sb2", "space_group": "P-3m1", "lattice_lengths_A": [4.714, 4.714, 7.824], "face": "(10-11)", "cells_in_the_ending": 1, "outer_planes_before_relaxing": "Mg, SrSb at 0.9 Å, Sb at 1.3 Å, Mg at 2.1 Å", "on_the_relaxed_bare_face": "each element's outermost atom lies at a depth of 0.0 Å for Mg, 0.4 Å for Sb and 0.7 Å for Sr", "hse06_gap_eV": 1.29, "r2scan_rvv10_gap_without_spin_orbit_coupling_eV": 1.3, "spin_orbit_coupling_included": true, "bare_ionisation_energy_eV": 3.89, "bare_electron_affinity_eV": 2.6}, "film": {"formula": "CaF2", "space_group": "Fm-3m", "lattice_lengths_A": [5.427, 5.427, 5.427], "face": "(110)", "cells_in_the_ending": 1, "outer_planes_before_relaxing": "CaF₂, CaF₂ at 1.9 Å", "on_the_relaxed_bare_face": "each element's outermost atom lies at a depth of 0.0 Å for F and 0.2 Å for Ca", "note": "The lattice lengths are the unstrained crystal's, and the bare levels the strained film's.", "hse06_gap_eV": 9.49, "r2scan_rvv10_gap_without_spin_orbit_coupling_eV": 7.94, "spin_orbit_coupling_included": false, "bare_ionisation_energy_eV": 9.02, "bare_electron_affinity_eV": -0.48}, "fit": "4 cells of CaF₂(110) on 2 of SrMg₂Sb₂(10-11), with [1-11] along [2-1-1-3], in 83.2 Å² and 190 atoms; the film is strained by +4.5% and −4.4% in the plane and +0.5% along its normal", "values": {"valence_offset_eV": -6.71, "conduction_offset_eV": 1.49, "work_of_separation_J_per_m2": 0.64, "shortest_distance_across_A": 1.95, "interface_dipole_eV": -1.59, "alignment": "straddling (type I), with the lower conduction edge in SrMg₂Sb₂ and the higher valence edge in SrMg₂Sb₂"}, "standard_errors": {}, "definitions": {"valence_offset_eV": "The film's valence edge less the substrate's.", "conduction_offset_eV": "The film's conduction edge less the substrate's.", "work_of_separation_J_per_m2": "The energy to part the interface into two relaxed slabs, with the film still strained.", "shortest_distance_across_A": "The shortest distance between an atom of the substrate and one of the film.", "interface_dipole_eV": "How far joining raises the film's levels against the substrate's, from where a common vacuum level puts them."}, "search": ["the learned potential PET-MAD, with D3's dispersion, relaxed 32 placings, and has a work of separation of 0.93 J/m² for this one", "SrMg₂Sb₂ ends, before relaxing and in one cell of its face, in Mg, SrSb at 0.9 Å, Sb at 1.3 Å, Mg at 2.1 Å", "CaF₂ ends, before relaxing and in one cell of its face, in CaF₂, CaF₂ at 1.9 Å"], "other_endings": [], "bonding": "shortest distance across 1.95 Å (F–Mg, the film's atom first); contacts within 1.17 times their covalent radii and 0.7 Å of both atoms' shortest: F–Mg 3.6 per nm² at 1.95–2.07 Å, F–Sr 2.4 per nm² at 2.54–2.64 Å, Ca–Sb 4.8 per nm² at 3.24–3.57 Å", "structure": {"cell_A": [[2.357, 8.825, 0.0], [-9.427, 0.0, 0.0], [0.0, 0.0, 56.0]], "symbols": "Mg Sb Sr Sb Mg Mg Sb Sr Sb Mg Mg Sb Sr Sb Mg Mg Sb Sr Sb Mg Mg Sb Sr Sb Mg Mg Sb Sr Sb Mg Mg Sb Sr Sb Mg Mg Sb Sr Sb Mg Mg Sb Sr Sb Mg Mg Sb Sr Sb Mg Mg Sb Sr Sb Mg Mg Sb Sr Sb Mg Mg Sb Sr Sb Mg Mg Sb Sr Sb Mg Ca F F Ca F F Ca F F Ca F F Ca F F Ca F F Ca F F Ca F F Ca F F Ca F F Ca F F Ca F F Ca F F Ca F F Ca F F Ca F F Ca F F Ca F F Ca F F Ca F F Ca F F Ca F F Ca F F Ca F F Ca F F Ca F F Ca F F Ca F F Ca F F Ca F F Ca F F Ca F F Ca F F Ca F F Ca F F Ca F F Ca F F Ca F F Ca F F Ca F F", "substrate_atoms": 70, "positions_from_the_learned_potential_A": [[-4.71, 2.51, 6.52], [-2.36, 3.94, 6.88], [-4.71, 6.35, 7.24], [-2.36, 8.71, 7.4], [-2.36, 1.26, 8.29], [-2.35, 4.35, 9.74], [-4.71, 5.8, 10.53], [-2.36, 8.23, 10.79], [-2.36, 1.8, 11.08], [-4.71, 3.22, 11.87], [-4.71, 6.26, 13.36], [-2.36, 7.68, 14.15], [-2.36, 1.27, 14.43], [-4.71, 3.69, 14.7], [-2.36, 5.11, 15.49], [-2.36, 8.15, 16.98], [-2.36, 0.75, 17.77], [-4.71, 3.16, 18.05], [-2.36, 5.58, 18.32], [-4.71, 7.0, 19.11], [-2.36, 1.21, 20.6], [-4.71, 2.63, 21.39], [-2.36, 5.05, 21.66], [-4.71, 7.46, 21.94], [-4.71, 0.06, 22.73], [-4.71, 3.1, 24.22], [-2.36, 4.52, 25.01], [-4.72, 6.94, 25.31], [-4.69, 0.5, 25.53], [-2.36, 1.98, 26.38], [-2.5, 4.95, 27.91], [-4.81, 6.54, 28.61], [-2.33, 8.61, 28.99], [-2.5, 2.4, 29.16], [-5.3, 4.49, 30.38], [-0.0, 2.51, 6.52], [-7.07, 3.94, 6.88], [-0.0, 6.35, 7.24], [-7.07, 8.71, 7.4], [-7.07, 1.26, 8.29], [-7.07, 4.35, 9.74], [-0.0, 5.8, 10.53], [-7.07, 8.23, 10.79], [-7.07, 1.8, 11.08], [0.0, 3.22, 11.87], [-0.0, 6.26, 13.36], [-7.07, 7.68, 14.15], [-7.07, 1.27, 14.43], [-0.0, 3.69, 14.7], [-7.07, 5.11, 15.49], [-7.07, 8.15, 16.98], [-7.07, 0.75, 17.77], [-0.0, 3.16, 18.05], [-7.07, 5.58, 18.32], [0.0, 7.0, 19.11], [-7.07, 1.21, 20.6], [0.0, 2.63, 21.39], [-7.07, 5.05, 21.66], [-0.0, 7.46, 21.94], [0.0, 0.06, 22.73], [-0.0, 3.1, 24.22], [-7.07, 4.52, 25.01], [-0.0, 6.9, 25.36], [0.01, 0.53, 25.55], [-7.02, 1.93, 26.38], [-7.03, 4.94, 27.79], [-0.01, 6.22, 28.65], [2.11, 8.76, 28.94], [-6.85, 2.35, 29.17], [0.09, 3.52, 29.61], [-5.22, 4.77, 49.26], [-4.56, 6.94, 49.47], [-2.93, 4.81, 49.48], [-1.98, 3.67, 47.61], [-4.34, 3.69, 47.49], [-6.11, 5.86, 47.49], [-5.22, 4.77, 45.55], [-4.64, 7.0, 45.58], [-2.86, 4.74, 45.58], [-1.98, 3.67, 43.64], [-4.34, 3.7, 43.64], [-6.1, 5.85, 43.64], [-5.22, 4.77, 41.71], [-4.64, 7.0, 41.71], [-2.86, 4.74, 41.71], [-1.98, 3.67, 39.78], [-4.34, 3.7, 39.78], [-6.1, 5.85, 39.78], [-5.22, 4.77, 37.85], [-4.64, 7.0, 37.85], [-2.86, 4.74, 37.85], [-1.97, 3.68, 35.98], [-4.36, 3.71, 35.93], [-6.11, 5.88, 35.8], [-5.25, 4.8, 33.99], [-4.49, 6.97, 33.72], [-2.91, 4.68, 34.01], [-2.0, 3.66, 32.16], [-4.36, 3.77, 31.93], [-6.15, 5.65, 31.8], [-2.27, 6.98, 49.26], [-3.97, 0.32, 49.47], [0.01, 7.02, 49.48], [0.96, 5.87, 47.61], [-1.39, 5.89, 47.49], [-3.16, 8.06, 47.49], [-2.28, 6.98, 45.55], [-4.05, 0.39, 45.58], [0.08, 6.95, 45.58], [0.96, 5.87, 43.64], [-1.4, 5.9, 43.64], [-3.16, 8.05, 43.64], [-2.28, 6.98, 41.71], [-4.05, 0.39, 41.71], [0.08, 6.95, 41.71], [0.96, 5.87, 39.78], [-1.4, 5.9, 39.78], [-3.16, 8.05, 39.78], [-2.28, 6.98, 37.85], [-4.05, 0.39, 37.85], [0.08, 6.95, 37.85], [0.99, 5.87, 35.95], [-1.32, 5.9, 35.83], [-3.2, 7.98, 35.88], [-2.18, 6.9, 33.96], [-4.17, 0.3, 34.0], [0.21, 7.07, 33.8], [0.91, 5.99, 31.92], [-1.4, 5.84, 32.11], [-3.0, 8.34, 31.36], [-8.17, 2.57, 49.26], [-7.51, 4.73, 49.47], [-5.88, 2.61, 49.48], [-4.93, 1.46, 47.61], [-7.29, 1.48, 47.49], [0.38, 3.65, 47.49], [-8.17, 2.56, 45.55], [-7.58, 4.8, 45.58], [-5.81, 2.53, 45.58], [-4.93, 1.46, 43.64], [-7.29, 1.49, 43.64], [0.38, 3.64, 43.64], [-8.17, 2.56, 41.71], [-7.59, 4.8, 41.71], [-5.81, 2.54, 41.71], [-4.93, 1.46, 39.78], [-7.29, 1.49, 39.78], [0.38, 3.64, 39.78], [-8.17, 2.56, 37.85], [-7.59, 4.8, 37.85], [-5.81, 2.54, 37.85], [-4.94, 1.45, 35.99], [-7.3, 1.45, 35.85], [0.42, 3.64, 35.9], [-8.12, 2.51, 33.97], [-7.65, 4.78, 33.81], [-5.76, 2.62, 34.03], [-4.92, 1.52, 32.22], [-7.18, 1.34, 32.28], [0.24, 3.76, 31.58], [-1.68, 0.36, 49.26], [-1.03, 2.53, 49.47], [-8.82, 0.4, 49.48], [-5.52, 8.08, 47.61], [1.55, 8.1, 47.49], [-2.57, 1.45, 47.49], [-1.69, 0.36, 45.55], [-1.1, 2.59, 45.58], [-8.76, 0.33, 45.58], [-5.52, 8.08, 43.64], [1.55, 8.11, 43.64], [-2.57, 1.43, 43.64], [-1.69, 0.36, 41.71], [-1.1, 2.59, 41.71], [-8.75, 0.33, 41.71], [-5.52, 8.08, 39.78], [1.55, 8.11, 39.78], [-2.57, 1.43, 39.78], [-1.69, 0.36, 37.85], [-1.1, 2.59, 37.85], [-8.75, 0.33, 37.85], [-5.53, 8.09, 35.96], [1.52, 8.12, 35.92], [-2.59, 1.48, 35.86], [-1.69, 0.44, 34.04], [-0.97, 2.65, 33.95], [-8.84, 0.17, 33.87], [-5.3, 8.02, 31.93], [1.98, 8.04, 31.29], [-2.67, 1.5, 32.3]], "relaxed_positions_A": [[-4.71, 2.51, 6.52], [-2.36, 3.94, 6.88], [-4.71, 6.35, 7.24], [-2.36, 8.71, 7.4], [-2.36, 1.26, 8.29], [-2.35, 4.35, 9.74], [-4.71, 5.8, 10.53], [-2.36, 8.23, 10.79], [-2.36, 1.8, 11.08], [-4.71, 3.22, 11.87], [-4.71, 6.26, 13.36], [-2.36, 7.68, 14.15], [-2.36, 1.27, 14.43], [-4.71, 3.69, 14.7], [-2.36, 5.11, 15.49], [-2.36, 8.15, 16.98], [-2.36, 0.75, 17.77], [-4.71, 3.16, 18.05], [-2.36, 5.58, 18.32], [-4.71, 7.0, 19.11], [-2.36, 1.21, 20.6], [-4.71, 2.63, 21.39], [-2.36, 5.05, 21.66], [-4.71, 7.46, 21.94], [-4.71, 0.06, 22.73], [-4.71, 3.1, 24.22], [-2.36, 4.52, 25.01], [-4.71, 6.95, 25.27], [-4.69, 0.5, 25.56], [-2.36, 1.98, 26.36], [-2.49, 4.94, 27.88], [-4.79, 6.56, 28.64], [-2.29, 8.63, 28.91], [-2.48, 2.41, 29.19], [-5.27, 4.46, 30.34], [-0.0, 2.51, 6.52], [-7.07, 3.94, 6.88], [0.0, 6.35, 7.24], [-7.07, 8.71, 7.4], [-7.07, 1.26, 8.29], [-7.07, 4.35, 9.74], [-0.0, 5.8, 10.53], [-7.07, 8.23, 10.79], [-7.07, 1.8, 11.08], [0.0, 3.22, 11.87], [0.0, 6.26, 13.36], [-7.07, 7.68, 14.15], [-7.07, 1.27, 14.43], [0.0, 3.69, 14.7], [-7.07, 5.11, 15.49], [-7.07, 8.15, 16.98], [-7.07, 0.75, 17.77], [0.0, 3.16, 18.05], [-7.07, 5.58, 18.32], [0.0, 7.0, 19.11], [-7.07, 1.21, 20.6], [0.0, 2.63, 21.39], [-7.07, 5.05, 21.66], [0.0, 7.46, 21.94], [0.0, 0.06, 22.73], [0.0, 3.1, 24.22], [-7.07, 4.52, 25.01], [0.0, 6.91, 25.31], [0.01, 0.54, 25.58], [-7.02, 1.93, 26.38], [-7.03, 4.96, 27.78], [-0.0, 6.21, 28.7], [2.11, 8.77, 28.89], [-6.87, 2.33, 29.23], [0.11, 3.52, 29.66], [-5.25, 4.83, 49.18], [-4.59, 7.0, 49.4], [-2.96, 4.87, 49.4], [-2.01, 3.73, 47.53], [-4.37, 3.75, 47.41], [-6.13, 5.92, 47.41], [-5.25, 4.83, 45.47], [-4.66, 7.07, 45.5], [-2.89, 4.8, 45.5], [-2.01, 3.73, 43.56], [-4.37, 3.76, 43.56], [-6.13, 5.91, 43.56], [-5.25, 4.83, 41.63], [-4.67, 7.07, 41.63], [-2.89, 4.8, 41.63], [-2.01, 3.73, 39.7], [-4.37, 3.76, 39.7], [-6.13, 5.91, 39.7], [-5.25, 4.83, 37.77], [-4.67, 7.07, 37.77], [-2.89, 4.8, 37.77], [-1.99, 3.75, 35.87], [-4.38, 3.76, 35.89], [-6.12, 5.94, 35.77], [-5.27, 4.85, 33.91], [-4.55, 7.04, 33.7], [-2.95, 4.77, 33.98], [-2.02, 3.71, 32.12], [-4.36, 3.8, 31.93], [-6.14, 5.64, 31.79], [-2.3, 7.04, 49.18], [-4.0, 0.38, 49.4], [-0.01, 7.08, 49.4], [0.94, 5.94, 47.53], [-1.42, 5.95, 47.41], [-3.19, 8.13, 47.41], [-2.31, 7.04, 45.47], [-4.07, 0.45, 45.5], [0.05, 7.01, 45.5], [0.93, 5.93, 43.56], [-1.43, 5.96, 43.56], [-3.19, 8.11, 43.56], [-2.31, 7.04, 41.63], [-4.08, 0.45, 41.63], [0.06, 7.01, 41.63], [0.93, 5.93, 39.7], [-1.43, 5.96, 39.7], [-3.19, 8.11, 39.7], [-2.31, 7.04, 37.77], [-4.08, 0.45, 37.77], [0.06, 7.01, 37.77], [0.96, 5.92, 35.81], [-1.37, 5.98, 35.78], [-3.23, 8.06, 35.85], [-2.22, 6.98, 33.85], [-4.18, 0.36, 33.99], [0.2, 7.13, 33.8], [0.93, 6.03, 31.88], [-1.34, 5.84, 32.16], [-2.9, 8.26, 31.45], [-8.19, 2.63, 49.18], [-7.54, 4.79, 49.4], [-5.91, 2.67, 49.4], [-4.96, 1.52, 47.53], [-7.31, 1.54, 47.41], [0.35, 3.71, 47.41], [-8.2, 2.62, 45.47], [-7.61, 4.86, 45.5], [-5.84, 2.59, 45.5], [-4.96, 1.52, 43.56], [-7.32, 1.55, 43.56], [0.35, 3.7, 43.56], [-8.2, 2.62, 41.63], [-7.61, 4.86, 41.63], [-5.84, 2.6, 41.63], [-4.96, 1.52, 39.7], [-7.32, 1.55, 39.7], [0.35, 3.7, 39.7], [-8.2, 2.62, 37.77], [-7.61, 4.86, 37.77], [-5.84, 2.6, 37.77], [-4.98, 1.51, 35.87], [-7.31, 1.54, 35.81], [0.39, 3.71, 35.87], [-8.15, 2.55, 33.84], [-7.66, 4.83, 33.82], [-5.78, 2.68, 33.96], [-4.93, 1.54, 32.12], [-7.12, 1.18, 32.38], [0.26, 3.75, 31.65], [-1.71, 0.42, 49.18], [-1.05, 2.59, 49.4], [-8.85, 0.46, 49.4], [-5.55, 8.14, 47.53], [1.52, 8.16, 47.41], [-2.6, 1.51, 47.41], [-1.72, 0.42, 45.47], [-1.13, 2.65, 45.5], [-8.78, 0.39, 45.5], [-5.55, 8.14, 43.56], [1.52, 8.17, 43.56], [-2.6, 1.49, 43.56], [-1.72, 0.42, 41.63], [-1.13, 2.65, 41.63], [-8.78, 0.39, 41.63], [-5.55, 8.14, 39.7], [1.52, 8.17, 39.7], [-2.6, 1.49, 39.7], [-1.72, 0.42, 37.77], [-1.13, 2.65, 37.77], [-8.78, 0.39, 37.77], [-5.56, 8.16, 35.81], [1.49, 8.16, 35.91], [-2.61, 1.53, 35.84], [-1.72, 0.5, 34.0], [-1.01, 2.74, 33.95], [-8.92, 0.32, 33.95], [-5.21, 7.95, 31.73], [2.01, 8.05, 31.33], [-2.71, 1.59, 32.36]], "largest_force_eV_per_A": 0.014}, "run_times": ["structure search with the learned potential PET-MAD and D3 (190 atoms): 246 s on 16 vCPUs (Intel Xeon).", "r²SCAN+rVV10 potentials and edges of a bulk crystal in our DFT code, 2 runs (3 to 5 atoms): 6 to 9 s each on 16 vCPUs (AMD EPYC, Intel Xeon).", "HSE06 band edges of a bulk crystal in our DFT code, 2 runs (3 to 5 atoms): 5 to 12 s each on 16 vCPUs (AMD EPYC, Intel Xeon).", "r²SCAN+rVV10 relaxation of a slab in our DFT code (190 atoms): 1,537 s on 16 vCPUs (AMD EPYC).", "r²SCAN+rVV10 single point of a slab in our DFT code, 3 runs (70 to 190 atoms): 49 to 568 s each on 16 vCPUs (AMD EPYC, Intel Xeon).", "r²SCAN+rVV10 relaxation of a slab in our DFT code, 2 runs (70 to 120 atoms): 34 to 69 s each on 16 vCPUs (AMD EPYC)."]}